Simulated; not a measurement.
{"material": "Fm-3m LaTe(100) on Pca2₁ ZrO₂(100)", "family": "metals on semiconductors and insulators", "design": {"substrate": "ZrO2 Pca2_1", "film": "LaTe", "fit": 1}, "method": "One abrupt interface between two stoichiometric slabs in vacuum, at 0 K, with the film strained to the substrate. Indices are on the axes of each space group's standard setting. Each crystal was relaxed beforehand in r²SCAN+rVV10 in VASP. The learned potential PET-MAD ranked its faces and endings, and with D3 chose the arrangement, and but for magnetic metals and some other magnets set the film's thinning and inner displacements and each slab's far face, which DFT holds as they are. r²SCAN+rVV10 in our DFT code (PAW, 480 eV, dipole correction) relaxed up to 6 Å on each side of the interface, and the same atoms of each slab alone, for up to three pairs of endings. The values are those of the pair with the highest work of separation less the cost of its two cuts, which is the potential's less what the bare slabs gain in DFT. Band edges are those of the unstrained bulk crystals in HSE06, plus any spin–orbit shift from r²SCAN in VASP, lined up by the atoms' potentials in each slab's middle, and followed to the interface along any field there.", "check_against_measurements": {"summary": "The barriers were compared with published measurements on 249 pairs, whatever face was measured and with a pair's two barriers related by its measured gap, and were 0.45 eV off for electrons and 0.53 for holes (root mean square), with the largest misses on wide gaps. Their differences between two substrates under one metal beat predicting none, though for electrons only narrowly without the gaps of over 5 eV, but those between two metals on one substrate didn't: they were 0.44 eV off against 0.38, though 70% of those measured at 0.2 eV or more had the right sign. The works were compared with those of 62 pairs, mostly from liquid drops on ceramics or glass and then raised by 28% (the median by which the solid metals' calculated surface energies exceed their liquids' measured surface tensions), and were 0.76 J/m² too high on average, most of all on nitrides, SiC and diamond, and their differences were worse than predicting none (1.04 against 0.54 J/m²). The dipole is unchecked. Where two metals' barriers were calculated to differ by 0.65 eV or more, the measured difference was typically a third of that, so a ranking of metals is the calculation's, and may not hold in real contacts. The 25 electron barriers that were calculated at 0.6 eV or less, with 1.5 eV or more for holes, were 0.5 eV too low on average. About a fifth of the library was added after this comparison: most of its magnets, ordered alloys and semimetals, every crystal of over 24 atoms, and those with Pr, Nd or a noble gas. Eleven electron barriers with those metals, seven of them Cr's, were then 0.77 eV off, or 0.43 without Cr on BN, which was 2.2 eV too low. Three more were stopped unfinished.", "properties": {"electron barrier": {"bar": "missed, with an error in a change of substrate of 0.63 eV, against a bar of 0.40 and 1.31 for predicting no change", "least_change_taken_as_resolved": "0.65 eV"}, "hole barrier": {"bar": "missed, with an error in a change of substrate of 0.80 eV, against a bar of 0.40 and 1.71 for predicting no change", "least_change_taken_as_resolved": "0.8 eV"}}, "failed": {"a barrier's change between two metals on one substrate": "an error of 0.44 eV, against a bar of 0.40 and 0.38 for predicting no change", "work of separation": "an error in a change of 1.04 J/m², against a bar of 0.45 and 0.54 for predicting no change"}}, "known_limit": "Against measurements of liquid metals on crystals with a gap, this method's works of separation did worse than predicting no change. They are those of ideal, clean faces, and can be many times the measured ones, above all on diamond, SiC and nitrides.", "warnings": ["Nothing tests how far the two crystals would react in time, or whether this interface could be grown. Other faces, endings or oxygen contents can give very different values."], "caution": "Some of these results are doubtful; see the notes after them.", "substrate": {"formula": "ZrO2", "space_group": "Pca2_1", "lattice_lengths_A": [5.272, 5.064, 5.085], "face": "(100)", "cells_in_the_ending": 1, "outer_planes_before_relaxing": "O, O at 0.5 Å, Zr at 1.1 Å, Zr at 1.4 Å (the cut goes through a plane of O₂, and leaves it partly filled, with O)", "on_the_relaxed_bare_face": "each element's outermost atom lies at a depth of 0.0 Å for O and 0.9 Å for Zr", "hse06_gap_eV": 5.5, "r2scan_rvv10_gap_without_spin_orbit_coupling_eV": 4.39, "spin_orbit_coupling_included": true, "bare_ionisation_energy_eV": 8.54, "bare_electron_affinity_eV": 3.04}, "film": {"formula": "LaTe", "space_group": "Fm-3m", "lattice_lengths_A": [6.466, 6.466, 6.466], "face": "(100)", "cells_in_the_ending": 1, "outer_planes_before_relaxing": "LaTe, LaTe at 3.2 Å", "on_the_relaxed_bare_face": "each element's outermost atom lies at a depth of 0.0 Å for Te and 0.5 Å for La", "note": "The lattice lengths are the unstrained crystal's, and the bare levels the strained film's.", "bare_work_function_eV": 2.87}, "fit": "5 cells of LaTe(100) on 4 of ZrO₂(100), with [031] along [010], in 103.0 Å² and 208 atoms; the film is strained by −0.5% and −0.9% in the plane and +0.4% along its normal", "values": {"electron_barrier_eV": 0.5, "hole_barrier_eV": 5.0, "work_of_separation_J_per_m2": 1.0, "shortest_distance_across_A": 2.3, "interface_dipole_eV": -0.67}, "standard_errors": {}, "definitions": {"electron_barrier_eV": "The substrate's conduction edge less the Fermi level.", "hole_barrier_eV": "The Fermi level less the substrate's valence edge.", "work_of_separation_J_per_m2": "The energy to part the interface into two relaxed slabs, with the film still strained.", "shortest_distance_across_A": "The shortest distance between an atom of the substrate and one of the film.", "interface_dipole_eV": "How far joining raises the film's levels against the substrate's, from where a common vacuum level puts them."}, "search": ["the learned potential PET-MAD, with D3's dispersion, relaxed 32 placings, and has a work of separation of 1.29 J/m² for this one", "ZrO₂ ends, before relaxing and in one cell of its face, in O, O at 0.5 Å, Zr at 1.1 Å, Zr at 1.4 Å (the cut goes through a plane of O₂, and leaves it partly filled, with O)", "LaTe ends, before relaxing and in one cell of its face, in LaTe, LaTe at 3.2 Å"], "other_endings": [], "bonding": "shortest distance across 2.30 Å (La–O, the film's atom first); contacts within 1.17 times their covalent radii and 0.7 Å of both atoms' shortest: La–O 8.7 per nm² at 2.30–2.98 Å, Te–Zr 2.9 per nm² at 3.18–3.27 Å", "structure": {"cell_A": [[10.128, 0.0, 0.0], [0.0, 10.171, 0.0], [0.0, 0.0, 44.8]], "symbols": "O O Zr Zr O O O O Zr Zr O O O O Zr Zr O O O O Zr Zr O O O O Zr Zr O O O O Zr Zr O O O O Zr Zr O O O O Zr Zr O O O O Zr Zr O O O O Zr Zr O O O O Zr Zr O O O O Zr Zr O O O O Zr Zr O O O O Zr Zr O O O O Zr Zr O O O O Zr Zr O O O O Zr Zr O O O O Zr Zr O O O O Zr Zr O O O O Zr Zr O O O O Zr Zr O O O O Zr Zr O O O O Zr Zr O O O O Zr Zr O O O O Zr Zr O O O O Zr Zr O O O O Zr Zr O O O O Zr Zr O O La Te La Te La Te La Te La Te La Te La Te La Te La Te La Te La Te La Te La Te La Te La Te La Te La Te La Te La Te La Te", "substrate_atoms": 168, "positions_from_the_learned_potential_A": [[5.09, 3.84, 7.25], [2.51, 1.14, 7.43], [1.22, 2.55, 8.2], [3.83, 10.12, 8.36], [2.74, 3.48, 9.06], [0.1, 1.27, 9.31], [0.11, 3.8, 9.85], [2.77, 0.86, 10.18], [3.85, 2.54, 10.8], [1.19, 10.15, 11.09], [2.21, 3.31, 11.68], [4.89, 1.26, 12.1], [4.88, 3.8, 12.42], [2.17, 0.71, 12.89], [1.18, 2.55, 13.43], [3.88, 0.01, 13.75], [2.89, 3.25, 14.29], [0.19, 1.27, 14.82], [0.19, 3.81, 15.0], [2.89, 0.71, 15.53], [3.88, 2.55, 16.06], [1.18, 0.01, 16.39], [2.17, 3.25, 16.92], [4.87, 1.27, 17.45], [4.87, 3.81, 17.64], [2.17, 0.71, 18.16], [1.18, 2.55, 18.7], [3.88, 0.01, 19.02], [2.89, 3.25, 19.56], [0.17, 1.26, 20.09], [0.16, 3.8, 20.37], [2.85, 0.72, 20.87], [3.81, 2.57, 21.36], [1.12, 0.03, 21.61], [2.07, 3.13, 22.28], [4.76, 1.3, 22.79], [4.79, 3.89, 22.96], [1.95, 0.69, 23.55], [0.97, 2.37, 24.09], [3.63, 9.93, 23.93], [2.5, 3.33, 24.96], [9.73, 0.95, 25.23], [5.09, 8.92, 7.25], [2.51, 6.23, 7.43], [1.22, 7.64, 8.2], [3.83, 5.04, 8.36], [2.74, 8.57, 9.06], [0.1, 6.35, 9.31], [0.11, 8.89, 9.85], [2.77, 5.95, 10.18], [3.85, 7.63, 10.8], [1.19, 5.06, 11.09], [2.21, 8.4, 11.68], [4.89, 6.35, 12.1], [4.88, 8.89, 12.42], [2.17, 5.79, 12.89], [1.18, 7.64, 13.43], [3.88, 5.09, 13.75], [2.89, 8.34, 14.29], [0.19, 6.36, 14.82], [0.19, 8.9, 15.0], [2.89, 5.79, 15.53], [3.88, 7.64, 16.06], [1.18, 5.09, 16.39], [2.17, 8.34, 16.92], [4.87, 6.36, 17.45], [4.87, 8.9, 17.64], [2.17, 5.79, 18.16], [1.18, 7.64, 18.7], [3.88, 5.09, 19.02], [2.89, 8.34, 19.56], [0.2, 6.33, 20.09], [0.2, 8.87, 20.34], [2.89, 5.81, 20.85], [3.95, 7.63, 21.28], [1.26, 4.98, 21.67], [2.41, 8.52, 22.34], [4.98, 6.38, 22.72], [5.03, 8.88, 22.89], [2.29, 5.73, 23.52], [1.38, 7.46, 23.92], [4.04, 5.12, 24.48], [2.96, 8.22, 24.97], [0.07, 6.62, 25.29], [0.03, 3.84, 7.25], [7.57, 1.14, 7.43], [6.28, 2.55, 8.2], [8.89, 10.12, 8.36], [7.8, 3.48, 9.06], [5.16, 1.27, 9.31], [5.18, 3.8, 9.85], [7.83, 0.86, 10.18], [8.92, 2.54, 10.8], [6.25, 10.15, 11.09], [7.27, 3.31, 11.68], [9.95, 1.26, 12.1], [9.94, 3.8, 12.42], [7.24, 0.71, 12.89], [6.24, 2.55, 13.43], [8.95, 0.01, 13.75], [7.95, 3.25, 14.29], [5.26, 1.27, 14.82], [5.26, 3.81, 15.0], [7.95, 0.71, 15.53], [8.95, 2.55, 16.06], [6.24, 0.01, 16.39], [7.24, 3.25, 16.92], [9.93, 1.27, 17.45], [9.93, 3.81, 17.64], [7.24, 0.71, 18.16], [6.24, 2.55, 18.7], [8.95, 0.01, 19.02], [7.95, 3.25, 19.56], [5.19, 1.31, 20.14], [5.25, 3.83, 20.32], [7.86, 0.83, 20.78], [8.86, 2.57, 21.32], [6.18, 0.14, 21.65], [7.26, 3.45, 22.3], [9.84, 1.23, 22.61], [9.88, 3.77, 23.19], [7.15, 1.01, 23.44], [6.17, 2.73, 24.0], [8.67, 10.01, 23.91], [7.52, 3.98, 24.99], [4.3, 0.41, 25.63], [0.03, 8.92, 7.25], [7.57, 6.23, 7.43], [6.28, 7.64, 8.2], [8.89, 5.04, 8.36], [7.8, 8.57, 9.06], [5.16, 6.35, 9.31], [5.18, 8.89, 9.85], [7.83, 5.95, 10.18], [8.92, 7.63, 10.8], [6.25, 5.06, 11.09], [7.27, 8.4, 11.68], [9.95, 6.35, 12.1], [9.94, 8.89, 12.42], [7.24, 5.79, 12.89], [6.24, 7.64, 13.43], [8.95, 5.09, 13.75], [7.95, 8.34, 14.29], [5.26, 6.36, 14.82], [5.26, 8.9, 15.0], [7.95, 5.79, 15.53], [8.95, 7.64, 16.06], [6.24, 5.09, 16.39], [7.24, 8.34, 16.92], [9.93, 6.36, 17.45], [9.93, 8.9, 17.64], [7.24, 5.79, 18.16], [6.24, 7.64, 18.7], [8.95, 5.09, 19.02], [7.95, 8.34, 19.56], [5.24, 6.37, 20.09], [5.3, 8.92, 20.31], [7.9, 5.86, 20.78], [8.97, 7.56, 21.33], [6.21, 5.11, 21.61], [7.54, 8.73, 22.34], [10.11, 6.28, 22.65], [10.08, 8.79, 23.02], [7.57, 6.16, 23.32], [6.36, 7.62, 23.9], [9.03, 5.21, 24.3], [7.4, 8.91, 25.06], [5.43, 6.5, 25.36], [9.93, 3.59, 37.12], [0.81, 6.64, 37.55], [0.81, 6.63, 34.2], [9.92, 3.58, 34.04], [9.95, 3.59, 30.9], [0.8, 6.63, 30.88], [0.57, 6.69, 27.61], [9.98, 3.63, 27.26], [1.83, 9.69, 37.12], [2.84, 2.57, 37.55], [2.84, 2.57, 34.2], [1.82, 9.69, 34.04], [1.84, 9.68, 30.99], [2.85, 2.56, 30.74], [3.43, 2.42, 26.8], [1.88, 9.66, 27.82], [5.88, 1.55, 37.12], [6.89, 4.6, 37.55], [6.89, 4.6, 34.2], [5.87, 1.55, 34.04], [5.88, 1.55, 30.96], [6.89, 4.59, 30.74], [6.55, 4.67, 27.0], [6.24, 1.52, 27.79], [7.9, 7.66, 37.12], [8.92, 0.54, 37.55], [8.91, 0.53, 34.2], [7.9, 7.65, 34.04], [7.89, 7.65, 31.0], [8.94, 0.55, 30.83], [9.12, 0.54, 27.46], [7.75, 7.67, 27.87], [3.85, 5.62, 37.12], [4.87, 8.67, 37.55], [4.86, 8.67, 34.2], [3.85, 5.62, 34.04], [3.85, 5.61, 30.95], [4.86, 8.66, 30.71], [4.76, 8.61, 26.98], [3.53, 5.6, 27.69]], "relaxed_positions_A": [[5.09, 3.84, 7.25], [2.51, 1.14, 7.43], [1.22, 2.55, 8.2], [3.83, 10.12, 8.36], [2.74, 3.48, 9.06], [0.1, 1.27, 9.31], [0.11, 3.8, 9.85], [2.77, 0.86, 10.18], [3.85, 2.54, 10.8], [1.19, 10.15, 11.09], [2.21, 3.31, 11.68], [4.89, 1.26, 12.1], [4.88, 3.8, 12.42], [2.17, 0.71, 12.89], [1.18, 2.55, 13.43], [3.88, 0.01, 13.75], [2.89, 3.25, 14.29], [0.19, 1.27, 14.82], [0.19, 3.81, 15.0], [2.89, 0.71, 15.53], [3.88, 2.55, 16.06], [1.18, 0.01, 16.39], [2.17, 3.25, 16.92], [4.87, 1.27, 17.45], [4.87, 3.81, 17.64], [2.17, 0.71, 18.16], [1.18, 2.55, 18.7], [3.88, 0.01, 19.02], [2.89, 3.25, 19.56], [0.19, 1.27, 20.06], [0.17, 3.81, 20.33], [2.86, 0.72, 20.84], [3.83, 2.57, 21.37], [1.13, 0.04, 21.66], [2.12, 3.14, 22.25], [4.78, 1.28, 22.71], [4.85, 3.85, 23.01], [1.92, 0.68, 23.59], [0.91, 2.38, 24.22], [3.66, 9.97, 23.89], [2.58, 3.42, 24.93], [9.62, 0.95, 25.21], [5.09, 8.92, 7.25], [2.51, 6.23, 7.43], [1.22, 7.64, 8.2], [3.83, 5.04, 8.36], [2.74, 8.57, 9.06], [0.1, 6.35, 9.31], [0.11, 8.89, 9.85], [2.77, 5.95, 10.18], [3.85, 7.63, 10.8], [1.19, 5.06, 11.09], [2.21, 8.4, 11.68], [4.89, 6.35, 12.1], [4.88, 8.89, 12.42], [2.17, 5.79, 12.89], [1.18, 7.64, 13.43], [3.88, 5.09, 13.75], [2.89, 8.34, 14.29], [0.19, 6.36, 14.82], [0.19, 8.9, 15.0], [2.89, 5.79, 15.53], [3.88, 7.64, 16.06], [1.18, 5.09, 16.39], [2.17, 8.34, 16.92], [4.87, 6.36, 17.45], [4.87, 8.9, 17.64], [2.17, 5.79, 18.16], [1.18, 7.64, 18.7], [3.88, 5.09, 19.02], [2.89, 8.34, 19.56], [0.2, 6.34, 20.04], [0.2, 8.88, 20.33], [2.9, 5.8, 20.82], [3.96, 7.61, 21.3], [1.28, 4.96, 21.71], [2.44, 8.55, 22.3], [4.98, 6.33, 22.65], [5.05, 8.85, 22.83], [2.34, 5.76, 23.49], [1.45, 7.5, 23.94], [4.0, 5.03, 24.49], [3.14, 8.22, 24.9], [0.16, 6.7, 25.26], [0.03, 3.84, 7.25], [7.57, 1.14, 7.43], [6.28, 2.55, 8.2], [8.89, 10.12, 8.36], [7.8, 3.48, 9.06], [5.16, 1.27, 9.31], [5.18, 3.8, 9.85], [7.83, 0.86, 10.18], [8.92, 2.54, 10.8], [6.25, 10.15, 11.09], [7.27, 3.31, 11.68], [9.95, 1.26, 12.1], [9.94, 3.8, 12.42], [7.24, 0.71, 12.89], [6.24, 2.55, 13.43], [8.95, 0.01, 13.75], [7.95, 3.25, 14.29], [5.26, 1.27, 14.82], [5.26, 3.81, 15.0], [7.95, 0.71, 15.53], [8.95, 2.55, 16.06], [6.24, 0.01, 16.39], [7.24, 3.25, 16.92], [9.93, 1.27, 17.45], [9.93, 3.81, 17.64], [7.24, 0.71, 18.16], [6.24, 2.55, 18.7], [8.95, 0.01, 19.02], [7.95, 3.25, 19.56], [5.22, 1.29, 20.08], [5.25, 3.82, 20.3], [7.9, 0.81, 20.75], [8.92, 2.56, 21.36], [6.23, 0.1, 21.64], [7.24, 3.33, 22.26], [9.82, 1.21, 22.61], [9.91, 3.77, 23.13], [7.14, 0.93, 23.41], [6.22, 2.65, 24.06], [8.65, 9.92, 23.96], [7.49, 3.89, 24.92], [4.36, 0.5, 25.54], [0.03, 8.92, 7.25], [7.57, 6.23, 7.43], [6.28, 7.64, 8.2], [8.89, 5.04, 8.36], [7.8, 8.57, 9.06], [5.16, 6.35, 9.31], [5.18, 8.89, 9.85], [7.83, 5.95, 10.18], [8.92, 7.63, 10.8], [6.25, 5.06, 11.09], [7.27, 8.4, 11.68], [9.95, 6.35, 12.1], [9.94, 8.89, 12.42], [7.24, 5.79, 12.89], [6.24, 7.64, 13.43], [8.95, 5.09, 13.75], [7.95, 8.34, 14.29], [5.26, 6.36, 14.82], [5.26, 8.9, 15.0], [7.95, 5.79, 15.53], [8.95, 7.64, 16.06], [6.24, 5.09, 16.39], [7.24, 8.34, 16.92], [9.93, 6.36, 17.45], [9.93, 8.9, 17.64], [7.24, 5.79, 18.16], [6.24, 7.64, 18.7], [8.95, 5.09, 19.02], [7.95, 8.34, 19.56], [5.26, 6.35, 20.05], [5.29, 8.91, 20.26], [7.94, 5.82, 20.76], [9.02, 7.54, 21.37], [6.27, 5.05, 21.64], [7.55, 8.67, 22.29], [10.16, 6.3, 22.63], [10.1, 8.79, 23.01], [7.6, 6.09, 23.28], [6.34, 7.51, 23.88], [9.07, 5.19, 24.39], [7.29, 8.85, 25.0], [5.5, 6.33, 25.29], [9.95, 3.64, 37.03], [0.83, 6.69, 37.46], [0.83, 6.68, 34.11], [9.94, 3.63, 33.95], [9.95, 3.65, 30.7], [0.82, 6.68, 30.84], [0.5, 6.68, 27.59], [10.04, 3.66, 27.06], [1.85, 9.74, 37.03], [2.86, 2.62, 37.46], [2.86, 2.61, 34.11], [1.84, 9.73, 33.95], [1.84, 9.73, 30.84], [2.86, 2.61, 30.62], [3.23, 2.43, 26.9], [1.86, 9.64, 27.68], [5.9, 1.6, 37.03], [6.91, 4.65, 37.46], [6.91, 4.65, 34.11], [5.89, 1.6, 33.95], [5.89, 1.6, 30.82], [6.9, 4.65, 30.65], [6.7, 4.79, 27.02], [6.22, 1.64, 27.63], [7.92, 7.71, 37.03], [8.94, 0.59, 37.46], [8.93, 0.58, 34.11], [7.92, 7.7, 33.95], [7.91, 7.7, 30.88], [8.93, 0.6, 30.8], [9.15, 0.65, 27.49], [7.74, 7.81, 27.78], [3.87, 5.67, 37.03], [4.89, 8.72, 37.46], [4.88, 8.72, 34.11], [3.87, 5.67, 33.95], [3.86, 5.66, 30.81], [4.87, 8.72, 30.61], [4.76, 8.72, 26.92], [3.56, 5.64, 27.58]], "largest_force_eV_per_A": 0.073}, "notes_on_the_results": {"warnings": ["ZrO₂'s bare levels, and so the dipole, are those of its partly filled plane, and may be far from a real surface's. So may the line-up, where the crystals hardly bond.", "The crystals have begun to react or mix, and the values include that. These atoms have lost at least half of their shortest bonds to their own crystal, and are bonded to the other: 1 O of ZrO₂ (from Zr to La)."]}, "run_times": ["structure search with the learned potential PET-MAD and D3 (208 atoms): 566 s on 16 vCPUs (AMD EPYC).", "r²SCAN+rVV10 potentials and edges of a bulk crystal in our DFT code (12 atoms): 8 s on 16 vCPUs (Intel Xeon).", "HSE06 band edges of a bulk crystal in our DFT code (12 atoms): 8 s on 16 vCPUs (AMD EPYC).", "r²SCAN+rVV10 relaxation of a slab in our DFT code, 3 runs (40 to 208 atoms): 39 to 1,406 s each on 16 vCPUs (AMD EPYC).", "r²SCAN+rVV10 single point of a slab in our DFT code (208 atoms): 384 s on 60 vCPUs (AMD EPYC).", "r²SCAN+rVV10 single point of a slab in our DFT code, 2 runs (40 to 168 atoms): 32 to 265 s each on 16 vCPUs (AMD EPYC)."]}